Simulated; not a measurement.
{"series": "Nb in place of Ta at the dislocations of Ta", "what_changes": "the dislocation", "about": "These values are gathered from the members' own records, and the series may have further members that aren't given here. A pair of members is compared in the methods that have both. The methods disagree on it if two put it in opposite orders, each by more than any stated margin, and it's otherwise too close to tell if one is within that margin. Signs are counted likewise. A percentage is null where the mean size is within the margin. Agreement between methods doesn't show that they're right.", "quantities": [{"quantity": "the binding energy at the best place found, in eV (positive for attraction)", "methods_and_checks": ["Plane-wave PAW DFT, on periodic arrays of dislocations 1 to 4 nm apart. PBEsol relaxed the structures, or RPBE those of Fe, Co and Ni, and the other methods are single points. This kind of calculation narrowly missed its check against measurements. r²SCAN gave 9 of 13 bindings within a factor of 1.5 (median error 18%), while H in Al, N in Fe, O in Ta and Ag in Al were 36 to 70% too weak. Differences between like cases had 13 of 16 signs right, but a median error of 53%, where 50% was allowed. That covers only the hosts Al, Fe, Ni, Cu, Ag, Ta and W."], "members": [{"member": "1/2⟨111⟩ 71° mixed dislocation", "PBEsol": 0.05, "r²SCAN": 0.05, "RPBE": 0.05}, {"member": "1/2⟨111⟩ edge dislocation", "PBEsol": 0.06, "r²SCAN": 0.06, "RPBE": 0.06}, {"member": "1/2⟨111⟩ screw dislocation", "note": "Its record lists doubts.", "PBEsol": 0.02, "r²SCAN": 0.02, "RPBE": 0.01}, {"member": "⟨100⟩ edge dislocation", "PBEsol": 0.08, "r²SCAN": 0.11, "RPBE": 0.08}], "agreement": {"margin": 0.03, "all methods": {"on_each_member's_sign": {"agree": 3, "disagree": 0, "too_close_to_tell": 1}, "on_each_pair's_order": {"agree": 2, "disagree": 0, "too_close_to_tell": 4}}, "r²SCAN against PBEsol": {"on_each_member's_sign": {"agree": 3, "disagree": 0, "too_close_to_tell": 1}, "on_each_pair's_order": {"agree": 2, "disagree": 0, "too_close_to_tell": 4}, "mean_difference": 0.0075, "mean_absolute_difference_as_percent_of_the_mean_size": 14.3, "mean_absolute_difference_in_changes_between_members_as_percent_of_their_mean_size": 47.4}, "RPBE against PBEsol": {"on_each_member's_sign": {"agree": 3, "disagree": 0, "too_close_to_tell": 1}, "on_each_pair's_order": {"agree": 2, "disagree": 0, "too_close_to_tell": 4}, "mean_difference": -0.0025, "mean_absolute_difference_as_percent_of_the_mean_size": 4.8, "mean_absolute_difference_in_changes_between_members_as_percent_of_their_mean_size": 15.8}}}]}